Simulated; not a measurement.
{"formula": "Cu2Cr3SnS8", "space_group": "R-3m", "property": "magnetic ground state among collinear orders", "method": {"name": "r²SCAN", "program": "dft", "known_error": "On metals of V to Ni other than oxides and halides in our tests, it told rightly whether a magnet has a net moment or is an antiferromagnet in 82 of 96, made strong magnets' net moments 14% too large on average, and gave moments to 13 of 22 that have no magnetic order. Its competing phases and elements may have used one too. Put on one zero, their energies agreed within 0.13 meV per atom in nine of ten, but about one magnetic run in fifty ended in another state."}, "notes": ["The moments are spins alone, and a site's is that within a sphere whose radius is about 0.4 of its atom's shortest bond.", "A label such as S1 counts that element's sites, in the structure's order.", "The values with spin–orbit coupling rest on a further run, with no atom moved and the spins started along c. All the others leave it out.", "Without a U, r²SCAN can turn an insulating sulfide or selenide with moments into a metal, as r²SCAN did GaV₄S₈ in our tests, though most such metals had no gap in HSE06 either.", "r²SCAN can give a metal moments that are too large, or that the real one lacks, and can choose the wrong order."], "caution": "Some of these results are doubtful; see the notes after them.", "values": {"magnetic_order": "antiferromagnetic", "kind_of_order_is_decided_in_this_method": true, "net_moment_μB_per_formula_unit": 0.0, "site_moments_μB": {"Cu": [0.09, -0.09], "Cr": [2.73, -2.73], "S1": [0.08, -0.08], "S2": [0.08, -0.08]}, "with_spin_orbit": {"sizes_of_spin_moments_μB": {"Cr": 2.73}}, "without_it_on_the_same_k_points": {"sizes_of_spin_moments_μB": {"Cr": 2.73}}, "list_of_orders": [{"order": "the ground state's order (spins opposed in none of the Cr–Cr pairs at 3.52 Å, none at 6.10 Å and all at 6.21 Å)", "energy_meV_per_magnetic_atom": -9.0}, {"order": "parallel spins", "energy_meV_per_magnetic_atom": 0}, {"order": "spins opposed in 1/3 of the Cr–Cr pairs at 3.52 Å, 2/3 at 6.10 Å and 1/3 at 6.21 Å", "energy_meV_per_magnetic_atom": 15.6}, {"order": "spins opposed in 2/3 of the Cr–Cr pairs at 3.52 Å, 1/3 at 6.10 Å and 2/3 at 6.21 Å", "energy_meV_per_magnetic_atom": 26}]}, "structure": {"cell": {"a": 7.039, "c": 17.609}, "sites": [["Cu", "6c", 0, 0, 0.3709], ["Cr", "9d", 0.5, 0, 0.5], ["Sn", "3a", 0, 0, 0], ["S", "6c", 0, 0, 0.2415], ["S", "18h", 0.162, 0.838, 0.0904]], "relaxed_in": "r²SCAN", "starting_structure": "a guess, made by putting other elements into another crystal's structure, and relaxing or resizing it with learned potentials"}, "ground_state": {"method": "r²SCAN", "program": "dft", "energy_above_hull_meV_per_atom": 6}, "notes_on_the_results": {"notes": ["By their coarse meshes of k-points, the list's energies can be several meV off.", "Spins are parallel out to 6.10 Å, and opposed in all of the Cr–Cr pairs at 6.21 Å and in none at 7.04 Å. The spins form alternating (001) layers, 5.9 Å apart.", "This is the lowest state found from eight collinear starts. The list's distances and energies, per Cr, are from rougher runs with fewer k-points, on the structure relaxed from parallel spins. With the full k-points, and relaxed only where that promised a gain, this state lies 9.7 meV per Cr below parallel spins. Relaxing this order promised next to no gain, so its structure is the one to which the parallel start relaxed. The list leaves out further states, from +28 up.", "The ground state's Fermi level lies about 0.3 eV below a gap of about 0.7 eV, with 2 holes between them for every 28 atoms."]}}